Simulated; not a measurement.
{"material": "Fm-3m TaC(100) on P6₃/m Si₃N₄(10-10)", "family": "metals on semiconductors and insulators", "design": {"substrate": "Si3N4", "film": "TaC", "fit": 1}, "method": "One abrupt interface between two stoichiometric slabs in vacuum, at 0 K, with the film strained to the substrate. Indices are on the axes of each space group's standard setting. Each crystal was relaxed beforehand in r²SCAN+rVV10 in VASP. The learned potential PET-MAD ranked its faces and endings, and with D3 chose the arrangement, and but for magnetic metals and some other magnets set the film's thinning and inner displacements and each slab's far face, which DFT holds as they are. r²SCAN+rVV10 in our DFT code (PAW, 480 eV, dipole correction) relaxed up to 6 Å on each side of the interface, and the same atoms of each slab alone, for up to three pairs of endings. The values are those of the pair with the highest work of separation less the cost of its two cuts, which is the potential's less what the bare slabs gain in DFT. Band edges are those of the unstrained bulk crystals in HSE06, plus any spin–orbit shift from r²SCAN in VASP, lined up by the atoms' potentials in each slab's middle, and followed to the interface along any field there.", "check_against_measurements": {"summary": "The barriers were compared with published measurements on 249 pairs, whatever face was measured and with a pair's two barriers related by its measured gap, and were 0.45 eV off for electrons and 0.53 for holes (root mean square), with the largest misses on wide gaps. Their differences between two substrates under one metal beat predicting none, though for electrons only narrowly without the gaps of over 5 eV, but those between two metals on one substrate didn't: they were 0.44 eV off against 0.38, though 70% of those measured at 0.2 eV or more had the right sign. The works were compared with those of 62 pairs, mostly from liquid drops on ceramics or glass and then raised by 28% (the median by which the solid metals' calculated surface energies exceed their liquids' measured surface tensions), and were 0.76 J/m² too high on average, most of all on nitrides, SiC and diamond, and their differences were worse than predicting none (1.04 against 0.54 J/m²). The dipole is unchecked. Where two metals' barriers were calculated to differ by 0.65 eV or more, the measured difference was typically a third of that, so a ranking of metals is the calculation's, and may not hold in real contacts. The 25 electron barriers that were calculated at 0.6 eV or less, with 1.5 eV or more for holes, were 0.5 eV too low on average. About a fifth of the library was added after this comparison: most of its magnets, ordered alloys and semimetals, every crystal of over 24 atoms, and those with Pr, Nd or a noble gas. Eleven electron barriers with those metals, seven of them Cr's, were then 0.77 eV off, or 0.43 without Cr on BN, which was 2.2 eV too low. Three more were stopped unfinished.", "properties": {"electron barrier": {"bar": "missed, with an error in a change of substrate of 0.63 eV, against a bar of 0.40 and 1.31 for predicting no change", "least_change_taken_as_resolved": "0.65 eV"}, "hole barrier": {"bar": "missed, with an error in a change of substrate of 0.80 eV, against a bar of 0.40 and 1.71 for predicting no change", "least_change_taken_as_resolved": "0.8 eV"}}, "failed": {"a barrier's change between two metals on one substrate": "an error of 0.44 eV, against a bar of 0.40 and 0.38 for predicting no change", "work of separation": "an error in a change of 1.04 J/m², against a bar of 0.45 and 0.54 for predicting no change"}}, "warnings": ["Nothing tests how far the two crystals would react in time, or whether this interface could be grown. Other faces, endings or oxygen contents can give very different values."], "caution": "Some of these results are doubtful; see the notes after them.", "substrate": {"formula": "Si3N4", "space_group": "P6_3/m", "lattice_lengths_A": [7.597, 7.597, 2.903], "face": "(10-10)", "cells_in_the_ending": 1, "outer_planes_before_relaxing": "Si, N₃ at 0.6 Å, Si at 1.1 Å, Si at 1.5 Å", "on_the_relaxed_bare_face": "each element's outermost atom lies at a depth of 0.0 Å for N and 0.1 Å for Si", "hse06_gap_eV": 5.79, "r2scan_rvv10_gap_without_spin_orbit_coupling_eV": 4.97, "spin_orbit_coupling_included": false, "bare_ionisation_energy_eV": 7.53, "bare_electron_affinity_eV": 1.74}, "film": {"formula": "TaC", "space_group": "Fm-3m", "lattice_lengths_A": [4.455, 4.455, 4.455], "face": "(100)", "cells_in_the_ending": 1, "outer_planes_before_relaxing": "TaC, TaC at 2.2 Å", "on_the_relaxed_bare_face": "each element's outermost atom lies at a depth of 0.0 Å for C and 0.2 Å for Ta", "note": "The lattice lengths are the unstrained crystal's, and the bare levels the strained film's.", "bare_work_function_eV": 3.68}, "fit": "9 cells of TaC(100) on 4 of Si₃N₄(10-10), with [02-1] along [1-216], in 88.2 Å² and 276 atoms; the film is strained by +3.5% and −4.5% in the plane and +0.3% along its normal", "values": {"electron_barrier_eV": 3.85, "hole_barrier_eV": 1.94, "work_of_separation_J_per_m2": 1.85, "shortest_distance_across_A": 1.92, "interface_dipole_eV": -1.9}, "standard_errors": {}, "definitions": {"electron_barrier_eV": "The substrate's conduction edge less the Fermi level.", "hole_barrier_eV": "The Fermi level less the substrate's valence edge.", "work_of_separation_J_per_m2": "The energy to part the interface into two relaxed slabs, with the film still strained.", "shortest_distance_across_A": "The shortest distance between an atom of the substrate and one of the film.", "interface_dipole_eV": "How far joining raises the film's levels against the substrate's, from where a common vacuum level puts them."}, "search": ["the learned potential PET-MAD, with D3's dispersion, relaxed 32 placings, and has a work of separation of 1.81 J/m² for this one", "Si₃N₄ ends, before relaxing and in one cell of its face, in Si, N₃ at 0.6 Å, Si at 1.1 Å, Si at 1.5 Å", "TaC ends, before relaxing and in one cell of its face, in TaC, TaC at 2.2 Å"], "other_endings": [], "bonding": "shortest distance across 1.92 Å (C–Si, the film's atom first); contacts within 1.17 times their covalent radii and 0.7 Å of both atoms' shortest: C–Si 2.3 per nm² at 1.92–2.01 Å, Ta–N 7.9 per nm² at 2.08–2.79 Å, Ta–Si 3.4 per nm² at 2.55–3.02 Å", "structure": {"cell_A": [[5.805, 7.597, 0.0], [-5.805, 7.597, 0.0], [0.0, 0.0, 44.8]], "symbols": "Si N N N Si Si N N Si Si N N N Si Si N N N Si Si N N Si Si N N N Si Si N N N Si Si N N Si Si N N N Si Si N N N Si Si N N Si Si N N N Si Si N N N Si Si N N Si Si N N N Si Si N N N Si Si N N Si Si N N N Si Si N N N Si Si N N Si Si N N N Si Si N N N Si Si N N Si Si N N N Si Si N N N Si Si N N Si Si N N N Si Si N N N Si Si N N Si Si N N N Si Si N N N Si Si N N Si Si N N N Si Si N N N Si Si N N Si Si N N N Si Ta C Ta C Ta C Ta C Ta C Ta C Ta C Ta C Ta C Ta C Ta C Ta C Ta C Ta C Ta C Ta C Ta C Ta C Ta C Ta C Ta C Ta C Ta C Ta C Ta C Ta C Ta C Ta C Ta C Ta C Ta C Ta C Ta C Ta C Ta C Ta C Ta C Ta C Ta C Ta C Ta C Ta C Ta C Ta C Ta C Ta C Ta C Ta C Ta C Ta C Ta C Ta C Ta C Ta C", "substrate_atoms": 168, "positions_from_the_learned_potential_A": [[3.63, 7.37, 6.92], [-0.72, 11.39, 6.74], [-0.73, 14.16, 6.86], [-2.18, 8.99, 7.04], [-0.73, 9.93, 7.45], [-0.73, 12.61, 7.81], [3.63, 5.27, 8.77], [-0.73, 9.95, 9.2], [-2.18, 10.01, 10.14], [3.63, 5.4, 10.5], [-0.73, 13.83, 10.95], [-2.18, 8.61, 11.16], [-2.18, 11.4, 11.17], [-0.73, 7.81, 11.66], [-2.18, 11.18, 12.89], [5.08, 7.6, 13.37], [-0.73, 10.37, 13.39], [3.63, 5.17, 13.59], [-0.73, 13.6, 14.04], [-0.73, 8.97, 14.41], [-2.18, 9.0, 15.36], [-0.73, 13.79, 15.76], [3.63, 6.22, 16.71], [-2.18, 9.19, 17.09], [-0.73, 10.03, 17.53], [3.63, 4.82, 17.74], [-2.18, 7.6, 17.76], [-0.73, 11.61, 18.23], [3.63, 7.38, 19.47], [-0.74, 11.4, 19.93], [-0.73, 14.18, 19.96], [-2.18, 8.96, 20.19], [-0.74, 9.82, 20.62], [-0.73, 12.77, 20.97], [3.66, 5.24, 21.96], [-0.73, 10.12, 22.32], [-2.16, 10.12, 23.32], [3.66, 5.3, 23.7], [-0.66, 13.71, 24.26], [-2.12, 8.49, 23.96], [-2.2, 11.4, 24.48], [-0.76, 7.68, 24.69], [0.72, 7.37, 6.92], [2.18, 3.79, 6.74], [2.18, 6.57, 6.86], [0.73, 1.39, 7.04], [-3.63, 9.93, 7.45], [2.18, 5.01, 7.81], [0.73, 5.27, 8.77], [-3.63, 9.95, 9.2], [0.73, 2.41, 10.14], [0.72, 5.4, 10.5], [2.18, 6.23, 10.95], [0.73, 1.01, 11.16], [0.73, 3.8, 11.17], [-3.63, 7.81, 11.66], [0.73, 3.58, 12.89], [2.18, 7.6, 13.37], [-3.63, 10.37, 13.39], [0.73, 5.17, 13.59], [2.18, 6.0, 14.04], [-3.63, 8.97, 14.41], [0.73, 1.41, 15.36], [2.18, 6.19, 15.76], [0.73, 6.22, 16.71], [0.73, 1.59, 17.09], [-3.63, 10.03, 17.53], [0.73, 4.82, 17.74], [-5.08, 7.6, 17.76], [2.18, 4.01, 18.23], [0.73, 7.38, 19.47], [2.18, 3.82, 19.95], [2.17, 6.58, 20.01], [0.73, 1.37, 20.21], [-3.62, 9.83, 20.62], [2.17, 5.18, 21.04], [0.71, 5.14, 22.01], [-3.6, 10.13, 22.32], [0.72, 2.4, 23.2], [0.71, 5.14, 23.78], [2.16, 6.1, 24.07], [-5.06, 8.4, 23.78], [0.67, 3.53, 24.48], [-3.6, 7.73, 24.38], [-5.08, 7.37, 6.92], [2.18, 11.39, 6.74], [-3.63, 6.57, 6.86], [0.73, 8.99, 7.04], [2.18, 9.93, 7.45], [-3.63, 5.01, 7.81], [0.73, 12.87, 8.77], [2.18, 9.95, 9.2], [0.73, 10.01, 10.14], [0.72, 13.0, 10.5], [-3.63, 6.23, 10.95], [0.73, 8.61, 11.16], [0.73, 11.4, 11.17], [2.18, 7.81, 11.66], [0.73, 11.18, 12.89], [-3.63, 7.6, 13.37], [2.18, 10.37, 13.39], [0.73, 12.77, 13.59], [-3.63, 6.0, 14.04], [2.18, 8.97, 14.41], [0.73, 9.0, 15.36], [-3.63, 6.19, 15.76], [0.73, 13.82, 16.71], [0.73, 9.19, 17.09], [2.18, 10.03, 17.53], [0.73, 12.42, 17.74], [0.73, 7.6, 17.76], [2.18, 11.61, 18.23], [-5.08, 7.38, 19.47], [2.18, 11.38, 19.95], [-3.63, 6.57, 19.97], [0.71, 8.97, 20.17], [2.18, 9.78, 20.6], [-3.63, 5.17, 20.97], [0.71, 12.78, 21.9], [2.19, 9.87, 22.32], [0.72, 9.97, 23.23], [0.73, 12.84, 23.61], [-3.62, 6.11, 23.92], [0.67, 8.44, 24.05], [0.82, 11.28, 24.33], [2.11, 7.7, 24.68], [-2.18, 7.37, 6.92], [-0.72, 3.79, 6.74], [-0.73, 6.57, 6.86], [3.63, 8.99, 7.04], [-0.73, 2.33, 7.45], [-0.73, 5.01, 7.81], [-2.18, 5.27, 8.77], [-0.73, 2.35, 9.2], [3.63, 10.01, 10.14], [-2.18, 5.4, 10.5], [-0.73, 6.23, 10.95], [3.63, 8.61, 11.16], [-2.18, 3.8, 11.17], [5.08, 7.81, 11.66], [-2.18, 3.58, 12.89], [-0.73, 7.6, 13.37], [-0.73, 2.78, 13.39], [-2.18, 5.17, 13.59], [-0.73, 6.0, 14.04], [-0.73, 1.38, 14.41], [3.63, 9.0, 15.36], [-0.73, 6.19, 15.76], [-2.18, 6.22, 16.71], [3.63, 9.19, 17.09], [-0.73, 2.43, 17.53], [-2.18, 4.82, 17.74], [3.63, 7.6, 17.76], [-0.73, 4.01, 18.23], [-2.18, 7.38, 19.47], [-0.71, 3.79, 19.94], [-0.72, 6.57, 19.98], [3.63, 8.97, 20.14], [-0.74, 2.21, 20.61], [-0.7, 5.16, 20.99], [-2.16, 5.18, 21.9], [-0.78, 2.44, 22.33], [3.61, 10.0, 23.32], [-2.21, 5.21, 23.61], [-0.77, 5.97, 24.28], [3.67, 8.54, 24.41], [-2.4, 3.72, 24.35], [5.25, 7.79, 24.69], [0.32, 0.71, 37.83], [0.64, 2.82, 38.06], [3.86, 8.72, 35.69], [0.31, 0.71, 35.77], [0.32, 0.71, 33.52], [-0.0, 13.79, 33.52], [3.85, 8.73, 31.27], [0.3, 0.71, 31.25], [0.29, 0.73, 28.97], [3.86, 8.72, 29.05], [3.76, 8.81, 26.92], [0.19, 0.69, 26.5], [-2.9, 9.99, 37.83], [3.22, 4.5, 38.06], [0.64, 2.82, 35.69], [-2.91, 9.99, 35.77], [-2.91, 9.99, 33.52], [-3.23, 7.88, 33.52], [0.63, 2.82, 31.25], [-2.92, 9.99, 31.3], [-3.02, 10.01, 29.07], [0.61, 2.82, 28.93], [0.6, 2.94, 26.58], [-2.94, 9.94, 26.81], [-0.32, 11.68, 37.83], [-0.0, 13.79, 38.06], [3.22, 4.5, 35.69], [-0.33, 11.68, 35.77], [-0.33, 11.68, 33.52], [-0.65, 9.57, 33.52], [3.21, 4.5, 31.26], [-0.33, 11.68, 31.33], [-0.28, 11.68, 29.14], [3.24, 4.48, 28.97], [3.3, 4.38, 26.69], [-0.3, 11.67, 26.84], [-3.55, 5.77, 37.83], [-3.23, 7.88, 38.06], [-0.01, 13.79, 35.69], [-3.56, 5.77, 35.77], [-3.55, 5.77, 33.52], [1.93, 11.26, 33.52], [0.01, 13.79, 31.26], [-3.55, 5.77, 31.3], [-3.55, 5.73, 29.08], [-0.0, 13.79, 29.05], [-0.05, 13.73, 26.96], [-3.55, 5.67, 26.81], [-0.97, 7.46, 37.83], [-0.65, 9.57, 38.06], [-3.23, 7.88, 35.69], [-0.98, 7.46, 35.77], [-0.97, 7.46, 33.52], [-1.29, 5.35, 33.52], [-3.25, 7.89, 31.26], [-0.97, 7.46, 31.28], [-1.0, 7.47, 29.06], [-3.25, 7.87, 29.06], [-3.26, 7.88, 26.96], [-0.94, 7.53, 26.58], [1.61, 9.15, 37.83], [1.93, 11.26, 38.06], [-0.65, 9.57, 35.69], [1.6, 9.15, 35.77], [1.61, 9.15, 33.52], [1.29, 7.04, 33.52], [-0.67, 9.57, 31.26], [1.59, 9.16, 31.31], [1.66, 9.19, 29.11], [-0.65, 9.58, 29.07], [-0.57, 9.63, 27.04], [1.6, 9.29, 26.8], [-1.61, 3.24, 37.83], [-1.29, 5.35, 38.06], [1.93, 11.26, 35.69], [-1.62, 3.24, 35.77], [-1.62, 3.24, 33.52], [3.87, 8.73, 33.52], [1.94, 11.26, 31.34], [-1.62, 3.24, 31.31], [-1.62, 3.25, 29.09], [1.94, 11.26, 29.09], [1.99, 11.29, 26.05], [-1.61, 3.27, 26.8], [0.97, 4.93, 37.83], [1.29, 7.04, 38.06], [-1.3, 5.35, 35.69], [0.96, 4.93, 35.77], [0.96, 4.93, 33.52], [0.64, 2.82, 33.52], [-1.3, 5.35, 31.24], [0.96, 4.93, 31.31], [1.03, 4.88, 29.1], [-1.28, 5.35, 29.01], [-1.31, 5.37, 26.92], [0.99, 4.98, 26.83], [3.55, 6.62, 37.83], [3.87, 8.73, 38.06], [1.28, 7.04, 35.69], [3.54, 6.61, 35.77], [3.54, 6.62, 33.52], [3.22, 4.51, 33.52], [1.33, 7.03, 31.28], [3.56, 6.61, 31.31], [3.53, 6.59, 29.09], [1.27, 7.05, 29.1], [1.36, 7.01, 27.04], [3.55, 6.58, 26.83]], "relaxed_positions_A": [[3.63, 7.37, 6.92], [-0.72, 11.39, 6.74], [-0.73, 14.16, 6.86], [-2.18, 8.99, 7.04], [-0.73, 9.93, 7.45], [-0.73, 12.61, 7.81], [3.63, 5.27, 8.77], [-0.73, 9.95, 9.2], [-2.18, 10.01, 10.14], [3.63, 5.4, 10.5], [-0.73, 13.83, 10.95], [-2.18, 8.61, 11.16], [-2.18, 11.4, 11.17], [-0.73, 7.81, 11.66], [-2.18, 11.18, 12.89], [5.08, 7.6, 13.37], [-0.73, 10.37, 13.39], [3.63, 5.17, 13.59], [-0.73, 13.6, 14.04], [-0.73, 8.97, 14.41], [-2.18, 9.0, 15.36], [-0.73, 13.79, 15.76], [3.63, 6.22, 16.71], [-2.18, 9.19, 17.09], [-0.73, 10.03, 17.53], [3.63, 4.82, 17.74], [-2.18, 7.6, 17.76], [-0.73, 11.61, 18.23], [3.63, 7.38, 19.47], [-0.74, 11.4, 19.93], [-0.73, 14.17, 19.96], [-2.18, 8.97, 20.18], [-0.73, 9.82, 20.62], [-0.73, 12.77, 20.97], [3.66, 5.23, 21.96], [-0.73, 10.13, 22.32], [-2.17, 10.11, 23.33], [3.65, 5.3, 23.7], [-0.67, 13.72, 24.27], [-2.11, 8.49, 23.95], [-2.2, 11.4, 24.49], [-0.77, 7.69, 24.68], [0.72, 7.37, 6.92], [2.18, 3.79, 6.74], [2.18, 6.57, 6.86], [0.73, 1.39, 7.04], [-3.63, 9.93, 7.45], [2.18, 5.01, 7.81], [0.73, 5.27, 8.77], [-3.63, 9.95, 9.2], [0.73, 2.41, 10.14], [0.72, 5.4, 10.5], [2.18, 6.23, 10.95], [0.73, 1.01, 11.16], [0.73, 3.8, 11.17], [-3.63, 7.81, 11.66], [0.73, 3.58, 12.89], [2.18, 7.6, 13.37], [-3.63, 10.37, 13.39], [0.73, 5.17, 13.59], [2.18, 6.0, 14.04], [-3.63, 8.97, 14.41], [0.73, 1.41, 15.36], [2.18, 6.19, 15.76], [0.73, 6.22, 16.71], [0.73, 1.59, 17.09], [-3.63, 10.03, 17.53], [0.73, 4.82, 17.74], [-5.08, 7.6, 17.76], [2.18, 4.01, 18.23], [0.73, 7.38, 19.47], [2.18, 3.82, 19.95], [2.17, 6.58, 20.0], [0.73, 1.37, 20.19], [-3.62, 9.83, 20.62], [2.17, 5.17, 21.04], [0.7, 5.14, 22.01], [-3.61, 10.13, 22.32], [0.72, 2.39, 23.22], [0.71, 5.14, 23.78], [2.16, 6.08, 24.06], [-5.04, 8.4, 23.81], [0.65, 3.54, 24.49], [-3.59, 7.74, 24.47], [-5.08, 7.37, 6.92], [2.18, 11.39, 6.74], [-3.63, 6.57, 6.86], [0.73, 8.99, 7.04], [2.18, 9.93, 7.45], [-3.63, 5.01, 7.81], [0.73, 12.87, 8.77], [2.18, 9.95, 9.2], [0.73, 10.01, 10.14], [0.72, 13.0, 10.5], [-3.63, 6.23, 10.95], [0.73, 8.61, 11.16], [0.73, 11.4, 11.17], [2.18, 7.81, 11.66], [0.73, 11.18, 12.89], [-3.63, 7.6, 13.37], [2.18, 10.37, 13.39], [0.73, 12.77, 13.59], [-3.63, 6.0, 14.04], [2.18, 8.97, 14.41], [0.73, 9.0, 15.36], [-3.63, 6.19, 15.76], [0.73, 13.82, 16.71], [0.73, 9.19, 17.09], [2.18, 10.03, 17.53], [0.73, 12.42, 17.74], [0.73, 7.6, 17.76], [2.18, 11.61, 18.23], [-5.08, 7.38, 19.47], [2.17, 11.38, 19.95], [-3.63, 6.57, 19.96], [0.71, 8.97, 20.16], [2.18, 9.78, 20.61], [-3.63, 5.17, 20.98], [0.71, 12.79, 21.91], [2.19, 9.86, 22.33], [0.72, 9.98, 23.25], [0.74, 12.86, 23.63], [-3.62, 6.1, 23.99], [0.67, 8.47, 24.1], [0.8, 11.3, 24.34], [2.1, 7.67, 24.7], [-2.18, 7.37, 6.92], [-0.72, 3.79, 6.74], [-0.73, 6.57, 6.86], [3.63, 8.99, 7.04], [-0.73, 2.33, 7.45], [-0.73, 5.01, 7.81], [-2.18, 5.27, 8.77], [-0.73, 2.35, 9.2], [3.63, 10.01, 10.14], [-2.18, 5.4, 10.5], [-0.73, 6.23, 10.95], [3.63, 8.61, 11.16], [-2.18, 3.8, 11.17], [5.08, 7.81, 11.66], [-2.18, 3.58, 12.89], [-0.73, 7.6, 13.37], [-0.73, 2.78, 13.39], [-2.18, 5.17, 13.59], [-0.73, 6.0, 14.04], [-0.73, 1.38, 14.41], [3.63, 9.0, 15.36], [-0.73, 6.19, 15.76], [-2.18, 6.22, 16.71], [3.63, 9.19, 17.09], [-0.73, 2.43, 17.53], [-2.18, 4.82, 17.74], [3.63, 7.6, 17.76], [-0.73, 4.01, 18.23], [-2.18, 7.38, 19.47], [-0.71, 3.79, 19.94], [-0.72, 6.57, 19.97], [3.63, 8.97, 20.14], [-0.74, 2.21, 20.61], [-0.71, 5.16, 20.99], [-2.16, 5.18, 21.91], [-0.78, 2.42, 22.33], [3.61, 9.98, 23.33], [-2.21, 5.22, 23.63], [-0.76, 5.97, 24.28], [3.66, 8.54, 24.44], [-2.39, 3.7, 24.35], [5.25, 7.81, 24.7], [0.3, 0.73, 37.89], [0.62, 2.84, 38.12], [3.84, 8.74, 35.75], [0.3, 0.73, 35.83], [0.3, 0.73, 33.58], [-0.02, 13.81, 33.58], [3.82, 8.75, 31.29], [0.29, 0.73, 31.32], [0.31, 0.76, 29.08], [3.84, 8.74, 29.09], [3.72, 8.85, 26.96], [0.2, 0.68, 26.5], [-2.92, 10.01, 37.89], [3.2, 4.52, 38.12], [0.62, 2.84, 35.75], [-2.93, 10.01, 35.83], [-2.93, 10.01, 33.58], [-3.25, 7.9, 33.58], [0.61, 2.84, 31.3], [-2.93, 10.01, 31.35], [-3.0, 10.04, 29.1], [0.6, 2.82, 28.98], [0.55, 2.95, 26.61], [-2.96, 9.97, 26.84], [-0.34, 11.7, 37.89], [-0.02, 13.81, 38.12], [3.2, 4.52, 35.75], [-0.35, 11.7, 35.83], [-0.35, 11.7, 33.58], [-0.67, 9.59, 33.58], [3.19, 4.51, 31.32], [-0.35, 11.7, 31.38], [-0.31, 11.69, 29.16], [3.19, 4.52, 29.04], [3.26, 4.39, 26.7], [-0.37, 11.7, 26.89], [-3.57, 5.79, 37.89], [-3.25, 7.9, 38.12], [-0.03, 13.81, 35.75], [-3.57, 5.79, 35.83], [-3.57, 5.79, 33.58], [1.91, 11.28, 33.58], [-0.04, 13.81, 31.28], [-3.57, 5.79, 31.37], [-3.56, 5.74, 29.1], [-0.03, 13.82, 29.09], [-0.09, 13.75, 27.0], [-3.57, 5.67, 26.87], [-0.99, 7.48, 37.89], [-0.67, 9.59, 38.12], [-3.25, 7.9, 35.75], [-0.99, 7.48, 35.83], [-0.99, 7.48, 33.58], [-1.31, 5.37, 33.58], [-3.27, 7.9, 31.28], [-0.99, 7.48, 31.34], [-1.03, 7.49, 29.13], [-3.26, 7.89, 29.11], [-3.27, 7.9, 26.99], [-0.97, 7.56, 26.58], [1.59, 9.17, 37.89], [1.91, 11.28, 38.12], [-0.67, 9.59, 35.75], [1.59, 9.17, 35.83], [1.59, 9.17, 33.58], [1.27, 7.06, 33.58], [-0.65, 9.59, 31.29], [1.59, 9.17, 31.37], [1.61, 9.23, 29.13], [-0.67, 9.59, 29.1], [-0.54, 9.65, 27.05], [1.6, 9.34, 26.88], [-1.63, 3.26, 37.89], [-1.31, 5.37, 38.12], [1.91, 11.28, 35.75], [-1.64, 3.26, 35.83], [-1.64, 3.26, 33.58], [3.85, 8.75, 33.58], [1.92, 11.28, 31.38], [-1.65, 3.26, 31.37], [-1.63, 3.28, 29.12], [1.91, 11.29, 29.15], [2.03, 11.32, 26.03], [-1.62, 3.29, 26.83], [0.95, 4.95, 37.89], [1.27, 7.06, 38.12], [-1.32, 5.37, 35.75], [0.94, 4.95, 35.83], [0.94, 4.95, 33.58], [0.62, 2.84, 33.58], [-1.3, 5.37, 31.28], [0.95, 4.95, 31.36], [0.93, 4.89, 29.12], [-1.31, 5.38, 29.06], [-1.31, 5.39, 26.95], [0.97, 4.98, 26.85], [3.53, 6.64, 37.89], [3.85, 8.75, 38.12], [1.26, 7.06, 35.75], [3.52, 6.63, 35.83], [3.52, 6.64, 33.58], [3.2, 4.53, 33.58], [1.29, 7.06, 31.31], [3.53, 6.63, 31.36], [3.52, 6.58, 29.09], [1.28, 7.06, 29.14], [1.33, 7.03, 27.06], [3.53, 6.61, 26.89]], "largest_force_eV_per_A": 0.085}, "notes_on_the_results": {"known_limit": "Against measurements of liquid metals on crystals with a gap, this method's works of separation did worse than predicting no change. They are those of ideal, clean faces, and can be many times the measured ones, above all on diamond, SiC and nitrides. ", "warnings": ["The slab of Si₃N₄ carries a field, by which its levels are put 0.28 eV higher at the interface than in its middle. The values are less sure for that.", "Alone, the slab of Si₃N₄ has states deep in its gap, as a face that isn't fully reconstructed does. Its bare levels, the dipole and the work may therefore be far from a real surface's, and so may the line-up where the crystals hardly bond."]}, "run_times": ["structure search with the learned potential PET-MAD and D3 (276 atoms): 774 s on 16 vCPUs (Intel Xeon).", "r²SCAN+rVV10 potentials and edges of a bulk crystal in our DFT code (14 atoms): 7 s on 16 vCPUs (AMD EPYC).", "HSE06 band edges of a bulk crystal in our DFT code (14 atoms): 12 s on 16 vCPUs (AMD EPYC).", "r²SCAN+rVV10 relaxation of a slab in our DFT code, 3 runs (108 to 276 atoms): 114 to 1,936 s each on 16 vCPUs (AMD EPYC, Intel Xeon).", "r²SCAN+rVV10 single point of a slab in our DFT code (276 atoms): 548 s on 60 vCPUs (Intel Xeon).", "r²SCAN+rVV10 single point of a slab in our DFT code, 2 runs (108 to 168 atoms): 63 to 245 s each on 16 vCPUs (Intel Xeon)."]}